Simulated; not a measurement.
{"material": "Fm-3m PbS(110) on Fd-3m Gd₂Ti₂O₇(110)", "family": "junctions of semiconductors and insulators", "design": {"substrate": "Gd2Ti2O7", "film": "PbS", "fit": 1}, "method": "One abrupt interface between two stoichiometric slabs in vacuum, at 0 K, with the film strained to the substrate. Indices are on the axes of each space group's standard setting. Each crystal was relaxed beforehand in r²SCAN+rVV10 in VASP. The learned potential PET-MAD ranked its faces and endings, and with D3 chose the arrangement, and but for magnetic metals and some other magnets set the film's thinning and inner displacements and each slab's far face, which DFT holds as they are. r²SCAN+rVV10 in our DFT code (PAW, 480 eV, dipole correction) relaxed up to 6 Å on each side of the interface, and the same atoms of each slab alone, for up to three pairs of endings. The values are those of the pair with the highest work of separation less the cost of its two cuts, which is the potential's less what the bare slabs gain in DFT. Band edges are those of the unstrained bulk crystals in HSE06, plus any spin–orbit shift, lined up by the atoms' potentials in each slab's middle, and followed to the interface along any field there. The spin–orbit shifts of PbS are HSE06's own, on that build. They're how far the whole zone's edges move, against the mean potential, when the coupling is turned on. The spin–orbit shifts of Gd₂Ti₂O₇ are from r²SCAN in VASP.", "check_against_measurements": {"summary": "The valence offsets were compared with published measurements on 103 pairs, whatever face was measured, and the conduction offsets on 40, many of them derived from measured gaps. They were 0.91 and 0.93 eV off (root mean square). Half of the valence offsets were within 0.38 eV, but 19 missed by over 1 eV, and the worst by 3.9 eV. Sorted afterwards, those with a face that is said to be made neutral by a partly filled plane, or with a warning of a field, did no better than predicting no change, and those with a gap of over 6 eV were about 1.2 eV off. The work and the dipole are unchecked. About a fifth of the library was added after this comparison: most of its magnets, ordered alloys and semimetals, every crystal of over 24 atoms, and those with Pr, Nd or a noble gas.", "properties": {"valence offset": {"bar": "missed, with a mean error in a change of 0.92 eV, against a bar of 0.35 and 1.76 for predicting no change", "least_change_taken_as_resolved": "0.95 eV"}, "conduction offset": {"bar": "missed, with a mean error in a change of 0.70 eV, against a bar of 0.35 and 1.42 for predicting no change", "least_change_taken_as_resolved": "0.95 eV"}}}, "known_limit": "Where our DFT code holds a lanthanide's 4f shell in the core, it uses pslibrary's PAW files with an added f projector. That projector was set by agreement with VASP, so a repeat in VASP isn't wholly independent. Our DFT code often warns that a k-mesh, which is shifted off Γ, lacks the crystal's symmetry. For 107 bulk crystals with that warning, the HSE06 gaps were within 0.1 eV of VASP's. Its effect on the slabs is untested.", "warnings": ["The 4f electrons of Gd are held in the core, as for a trivalent atom, by pslibrary's PAW files with an added f projector that was set by agreement with VASP.", "Nothing tests how far the two crystals would react in time, or whether this interface could be grown. Other faces, endings or oxygen contents can give very different values."], "caution": "Some of these results are doubtful; see the notes after them.", "substrate": {"formula": "Gd2Ti2O7", "space_group": "Fd-3m", "lattice_lengths_A": [10.132, 10.132, 10.132], "face": "(110)", "cells_in_the_ending": 1, "outer_planes_before_relaxing": "O₂, GdTi at 0.3 Å, O₂ at 0.7 Å, Gd₂Ti₂O₆ at 2.1 Å (the cut goes through a plane of O₄, and leaves it partly filled, with O₂)", "on_the_relaxed_bare_face": "each element's outermost atom lies at a depth of 0.0 Å for O, 0.3 Å for Gd and 0.4 Å for Ti", "hse06_gap_eV": 4.49, "r2scan_rvv10_gap_without_spin_orbit_coupling_eV": 3.29, "spin_orbit_coupling_included": true, "bare_ionisation_energy_eV": 6.95, "bare_electron_affinity_eV": 2.46}, "film": {"formula": "PbS", "space_group": "Fm-3m", "lattice_lengths_A": [5.944, 5.944, 5.944], "face": "(110)", "cells_in_the_ending": 1, "outer_planes_before_relaxing": "PbS, PbS at 2.1 Å", "on_the_relaxed_bare_face": "each element's outermost atom lies at a depth of 0.0 Å for Pb and 0.1 Å for S", "note": "The lattice lengths are the unstrained crystal's, and the bare levels the strained film's.", "hse06_gap_eV": 0.3, "r2scan_rvv10_gap_without_spin_orbit_coupling_eV": 0.59, "spin_orbit_coupling_included": true, "bare_ionisation_energy_eV": 4.53, "bare_electron_affinity_eV": 4.23}, "fit": "3 cells of PbS(110) on 1 of Gd₂Ti₂O₇(110), with [1-1-2] along [1-10], in 72.6 Å² and 198 atoms; the film is strained by −1.6% and −1.6% in the plane and +1.5% along its normal", "values": {"valence_offset_eV": 2.91, "conduction_offset_eV": -1.28, "work_of_separation_J_per_m2": 0.52, "shortest_distance_across_A": 2.39, "interface_dipole_eV": 0.49, "alignment": "straddling (type I), with the lower conduction edge in PbS and the higher valence edge in PbS"}, "standard_errors": {}, "definitions": {"valence_offset_eV": "The film's valence edge less the substrate's.", "conduction_offset_eV": "The film's conduction edge less the substrate's.", "work_of_separation_J_per_m2": "The energy to part the interface into two relaxed slabs, with the film still strained.", "shortest_distance_across_A": "The shortest distance between an atom of the substrate and one of the film.", "interface_dipole_eV": "How far joining raises the film's levels against the substrate's, from where a common vacuum level puts them."}, "search": ["the learned potential PET-MAD, with D3's dispersion, relaxed 32 placings, and has a work of separation of 0.60 J/m² for this one", "Gd₂Ti₂O₇ ends, before relaxing and in one cell of its face, in O₂, GdTi at 0.3 Å, O₂ at 0.7 Å, Gd₂Ti₂O₆ at 2.1 Å (the cut goes through a plane of O₄, and leaves it partly filled, with O₂)", "PbS ends, before relaxing and in one cell of its face, in PbS, PbS at 2.1 Å", "the potential has no spin, and was given Y in place of Gd"], "other_endings": [], "bonding": "shortest distance across 2.39 Å (Pb–O, the film's atom first); contacts within 1.17 times their covalent radii and 0.7 Å of both atoms' shortest: Pb–O 1.4 per nm² at 2.39 Å, S–Gd 1.4 per nm² at 2.75 Å, Pb–Ti 1.4 per nm² at 3.31 Å", "structure": {"cell_A": [[7.165, 0.0, 0.0], [0.0, 10.132, 0.0], [0.0, 0.0, 60.48]], "symbols": "O O Gd Ti O O Gd Gd Ti Ti O O O O O O O O O O Gd Gd Ti Ti O O O O Gd Gd Ti Ti O O O O O O O O O O Gd Gd Ti Ti O O O O Gd Gd Ti Ti O O O O O O O O O O Gd Gd Ti Ti O O O O Gd Gd Ti Ti O O O O O O O O O O Gd Gd Ti Ti O O O O Gd Gd Ti Ti O O O O O O O O O O Gd Gd Ti Ti O O O O Gd Gd Ti Ti O O O O O O O O Gd Ti O O Pb S Pb S Pb S Pb S Pb S Pb S Pb S Pb S Pb S Pb S Pb S Pb S Pb S Pb S Pb S Pb S Pb S Pb S Pb S Pb S Pb S Pb S Pb S Pb S Pb S Pb S Pb S Pb S Pb S Pb S Pb S Pb S Pb S", "substrate_atoms": 132, "positions_from_the_learned_potential_A": [[2.02, 7.67, 7.6], [5.14, 7.67, 7.6], [7.16, 9.12, 7.93], [3.58, 8.65, 7.95], [5.0, 0.04, 8.13], [2.17, 0.04, 8.13], [5.36, 6.44, 9.58], [1.81, 6.44, 9.58], [5.28, 1.11, 9.63], [1.88, 1.1, 9.63], [7.16, 7.86, 9.61], [3.58, 5.24, 9.55], [3.58, 1.97, 9.54], [0.0, 0.84, 9.27], [3.58, 8.11, 9.67], [7.16, 4.92, 9.48], [5.14, 10.13, 11.06], [5.71, 2.63, 10.85], [1.45, 2.63, 10.86], [2.02, 10.12, 11.07], [3.58, 3.73, 11.05], [0.0, 8.75, 11.55], [3.58, 8.81, 11.52], [0.0, 3.93, 11.03], [2.13, 7.63, 11.71], [1.45, 5.11, 11.67], [5.72, 5.11, 11.67], [5.04, 7.63, 11.71], [1.73, 1.42, 13.13], [5.43, 1.41, 13.13], [1.81, 6.25, 13.14], [5.38, 6.26, 13.14], [3.58, 2.61, 13.05], [7.16, 0.07, 13.17], [7.16, 7.16, 13.16], [3.58, 5.59, 13.18], [7.16, 3.01, 13.12], [3.58, 9.74, 13.12], [1.46, 5.07, 14.58], [2.12, 7.6, 14.58], [5.04, 7.6, 14.58], [5.7, 5.07, 14.58], [0.0, 8.87, 14.91], [3.58, 3.8, 14.91], [0.0, 3.8, 14.91], [3.58, 8.87, 14.91], [5.7, 2.53, 15.24], [5.04, 0.0, 15.24], [2.12, 0.0, 15.24], [1.46, 2.53, 15.24], [5.37, 6.33, 16.7], [1.79, 6.33, 16.7], [5.37, 1.27, 16.7], [1.79, 1.27, 16.7], [0.0, 7.6, 16.7], [3.58, 5.07, 16.7], [3.58, 2.07, 16.7], [0.0, 0.47, 16.7], [3.58, 8.07, 16.7], [0.0, 4.6, 16.7], [5.04, 0.0, 18.16], [5.7, 2.53, 18.16], [1.46, 2.53, 18.16], [2.12, 0.0, 18.16], [3.58, 3.8, 18.49], [0.0, 8.87, 18.49], [3.58, 8.87, 18.49], [0.0, 3.8, 18.49], [2.12, 7.6, 18.82], [1.46, 5.07, 18.82], [5.7, 5.07, 18.82], [5.04, 7.6, 18.82], [1.79, 1.27, 20.28], [5.37, 1.27, 20.28], [1.79, 6.33, 20.28], [5.37, 6.33, 20.28], [3.58, 2.53, 20.28], [0.0, 0.0, 20.28], [0.0, 7.13, 20.28], [3.58, 5.53, 20.28], [0.0, 3.0, 20.28], [3.58, 9.66, 20.28], [1.46, 5.07, 21.74], [2.12, 7.6, 21.74], [5.04, 7.6, 21.74], [5.7, 5.07, 21.74], [0.0, 8.87, 22.07], [3.58, 3.8, 22.07], [0.0, 3.8, 22.07], [3.58, 8.87, 22.07], [5.7, 2.53, 22.4], [5.04, 0.0, 22.4], [2.12, 0.0, 22.4], [1.46, 2.53, 22.4], [5.29, 6.5, 23.86], [1.82, 6.44, 23.77], [5.4, 1.2, 23.81], [1.8, 1.2, 23.82], [7.16, 7.67, 23.92], [3.57, 5.12, 23.81], [3.58, 2.09, 23.82], [0.0, 0.51, 23.82], [3.57, 8.07, 23.87], [0.02, 4.7, 23.87], [5.04, 0.06, 25.33], [5.71, 2.58, 25.24], [1.46, 2.58, 25.26], [2.15, 0.05, 25.31], [3.59, 3.67, 25.43], [0.0, 8.8, 25.91], [3.6, 9.01, 25.93], [7.16, 3.76, 25.44], [2.12, 7.72, 26.16], [1.58, 5.07, 25.94], [5.57, 5.07, 25.93], [5.04, 7.7, 26.1], [1.81, 1.35, 27.37], [5.39, 1.35, 27.33], [1.71, 6.23, 27.32], [5.45, 6.18, 27.36], [3.62, 2.8, 27.41], [0.01, 0.17, 27.43], [7.16, 7.04, 27.46], [3.58, 6.04, 27.82], [7.14, 3.03, 27.27], [3.6, 9.98, 27.51], [1.4, 5.11, 28.87], [5.75, 5.04, 28.81], [3.56, 4.14, 29.13], [0.09, 3.6, 28.94], [5.71, 2.52, 29.47], [1.54, 2.56, 29.31], [3.02, 8.7, 52.88], [5.43, 7.0, 52.82], [6.61, 8.69, 50.96], [4.23, 0.25, 51.03], [3.03, 8.7, 48.59], [5.43, 6.99, 48.57], [6.61, 8.69, 46.56], [4.23, 0.25, 46.56], [3.03, 8.69, 44.42], [5.42, 7.0, 44.42], [6.61, 8.69, 42.29], [4.23, 0.25, 42.29], [3.03, 8.69, 40.16], [5.42, 7.0, 40.16], [6.61, 8.69, 38.02], [4.23, 0.25, 38.02], [3.03, 8.71, 35.93], [5.46, 7.01, 36.04], [6.61, 8.73, 33.66], [4.12, 0.1, 33.75], [3.0, 8.79, 31.69], [5.44, 7.03, 31.77], [5.4, 1.95, 52.88], [0.65, 0.24, 52.82], [1.84, 1.94, 50.96], [6.62, 3.62, 51.03], [5.41, 1.94, 48.59], [0.66, 0.24, 48.57], [1.84, 1.94, 46.56], [6.61, 3.63, 46.56], [5.42, 1.94, 44.42], [0.64, 0.25, 44.42], [1.84, 1.94, 42.29], [6.61, 3.63, 42.29], [5.42, 1.94, 40.16], [0.64, 0.25, 40.16], [1.84, 1.94, 38.02], [6.61, 3.63, 38.02], [5.41, 1.95, 35.93], [0.67, 0.28, 35.98], [1.84, 1.94, 33.62], [6.67, 3.69, 33.63], [5.51, 1.87, 31.64], [0.7, 0.21, 31.76], [0.63, 5.33, 52.88], [3.04, 3.62, 52.82], [4.23, 5.31, 50.96], [1.84, 7.0, 51.03], [0.64, 5.32, 48.59], [3.05, 3.61, 48.57], [4.23, 5.31, 46.56], [1.84, 7.0, 46.56], [0.64, 5.31, 44.42], [3.03, 3.63, 44.42], [4.23, 5.31, 42.29], [1.84, 7.0, 42.29], [0.64, 5.31, 40.16], [3.03, 3.63, 40.16], [4.23, 5.31, 38.02], [1.84, 7.0, 38.02], [0.65, 5.31, 35.94], [3.05, 3.61, 36.01], [4.28, 5.37, 33.68], [1.85, 7.03, 33.53], [0.5, 5.48, 31.67], [3.21, 3.69, 31.81]], "relaxed_positions_A": [[2.02, 7.67, 7.6], [5.14, 7.67, 7.6], [7.16, 9.12, 7.93], [3.58, 8.65, 7.95], [5.0, 0.04, 8.13], [2.17, 0.04, 8.13], [5.36, 6.44, 9.58], [1.81, 6.44, 9.58], [5.28, 1.11, 9.63], [1.88, 1.1, 9.63], [7.16, 7.86, 9.61], [3.58, 5.24, 9.55], [3.58, 1.97, 9.54], [0.0, 0.84, 9.27], [3.58, 8.11, 9.67], [7.16, 4.92, 9.48], [5.14, 10.13, 11.06], [5.71, 2.63, 10.85], [1.45, 2.63, 10.86], [2.02, 10.12, 11.07], [3.58, 3.73, 11.05], [0.0, 8.75, 11.55], [3.58, 8.81, 11.52], [0.0, 3.93, 11.03], [2.13, 7.63, 11.71], [1.45, 5.11, 11.67], [5.72, 5.11, 11.67], [5.04, 7.63, 11.71], [1.73, 1.42, 13.13], [5.43, 1.41, 13.13], [1.81, 6.25, 13.14], [5.38, 6.26, 13.14], [3.58, 2.61, 13.05], [7.16, 0.07, 13.17], [7.16, 7.16, 13.16], [3.58, 5.59, 13.18], [7.16, 3.01, 13.12], [3.58, 9.74, 13.12], [1.46, 5.07, 14.58], [2.12, 7.6, 14.58], [5.04, 7.6, 14.58], [5.7, 5.07, 14.58], [0.0, 8.87, 14.91], [3.58, 3.8, 14.91], [0.0, 3.8, 14.91], [3.58, 8.87, 14.91], [5.7, 2.53, 15.24], [5.04, 0.0, 15.24], [2.12, 0.0, 15.24], [1.46, 2.53, 15.24], [5.37, 6.33, 16.7], [1.79, 6.33, 16.7], [5.37, 1.27, 16.7], [1.79, 1.27, 16.7], [0.0, 7.6, 16.7], [3.58, 5.07, 16.7], [3.58, 2.07, 16.7], [0.0, 0.47, 16.7], [3.58, 8.07, 16.7], [0.0, 4.6, 16.7], [5.04, 0.0, 18.16], [5.7, 2.53, 18.16], [1.46, 2.53, 18.16], [2.12, 0.0, 18.16], [3.58, 3.8, 18.49], [0.0, 8.87, 18.49], [3.58, 8.87, 18.49], [0.0, 3.8, 18.49], [2.12, 7.6, 18.82], [1.46, 5.07, 18.82], [5.7, 5.07, 18.82], [5.04, 7.6, 18.82], [1.79, 1.27, 20.28], [5.37, 1.27, 20.28], [1.79, 6.33, 20.28], [5.37, 6.33, 20.28], [3.58, 2.53, 20.28], [0.0, 0.0, 20.28], [0.0, 7.13, 20.28], [3.58, 5.53, 20.28], [0.0, 3.0, 20.28], [3.58, 9.66, 20.28], [1.46, 5.07, 21.74], [2.12, 7.6, 21.74], [5.04, 7.6, 21.74], [5.7, 5.07, 21.74], [0.0, 8.87, 22.07], [3.58, 3.8, 22.07], [0.0, 3.8, 22.07], [3.58, 8.87, 22.07], [5.7, 2.53, 22.4], [5.04, 0.0, 22.4], [2.12, 0.0, 22.4], [1.46, 2.53, 22.4], [5.31, 6.49, 23.89], [1.85, 6.48, 23.86], [5.38, 1.2, 23.83], [1.79, 1.19, 23.84], [7.17, 7.68, 23.93], [3.58, 5.11, 23.84], [3.58, 2.06, 23.84], [0.0, 0.52, 23.82], [3.58, 8.1, 23.86], [0.01, 4.65, 23.87], [5.04, 0.05, 25.33], [5.72, 2.56, 25.28], [1.45, 2.56, 25.29], [2.14, 0.04, 25.32], [3.58, 3.66, 25.48], [0.01, 8.83, 25.92], [3.6, 9.0, 25.93], [7.16, 3.75, 25.49], [2.13, 7.68, 26.09], [1.57, 5.06, 25.96], [5.6, 5.06, 25.95], [5.05, 7.69, 26.08], [1.79, 1.37, 27.45], [5.38, 1.36, 27.42], [1.72, 6.22, 27.35], [5.47, 6.2, 27.38], [3.61, 2.81, 27.49], [0.0, 0.15, 27.51], [7.18, 7.06, 27.44], [3.59, 6.04, 27.79], [7.14, 3.04, 27.32], [3.59, 9.96, 27.52], [1.42, 5.12, 28.85], [5.77, 5.09, 28.81], [3.6, 4.17, 29.23], [0.08, 3.62, 29.02], [5.68, 2.59, 29.51], [1.5, 2.58, 29.38], [3.0, 8.63, 52.95], [5.41, 6.92, 52.88], [6.6, 8.62, 51.03], [4.21, 0.17, 51.1], [3.01, 8.63, 48.65], [5.42, 6.92, 48.64], [6.6, 8.62, 46.63], [4.21, 0.17, 46.63], [3.02, 8.62, 44.49], [5.4, 6.93, 44.49], [6.6, 8.62, 42.36], [4.21, 0.17, 42.36], [3.02, 8.62, 40.23], [5.4, 6.93, 40.23], [6.6, 8.62, 38.09], [4.21, 0.17, 38.09], [2.99, 8.65, 36.04], [5.46, 6.93, 36.1], [6.54, 8.66, 33.76], [4.07, 0.05, 33.82], [2.9, 8.73, 31.8], [5.37, 6.96, 31.84], [5.39, 1.88, 52.95], [0.63, 0.17, 52.88], [1.82, 1.86, 51.03], [6.6, 3.55, 51.1], [5.4, 1.87, 48.65], [0.64, 0.16, 48.64], [1.82, 1.86, 46.63], [6.6, 3.55, 46.63], [5.4, 1.86, 44.49], [0.63, 0.17, 44.49], [1.82, 1.86, 42.36], [6.6, 3.55, 42.36], [5.4, 1.86, 40.23], [0.63, 0.17, 40.23], [1.82, 1.86, 38.09], [6.6, 3.55, 38.09], [5.37, 1.89, 36.03], [0.65, 0.2, 36.04], [1.79, 1.89, 33.73], [6.59, 3.58, 33.68], [5.42, 1.81, 31.75], [0.64, 0.16, 31.86], [0.61, 5.25, 52.95], [3.02, 3.54, 52.88], [4.21, 5.24, 51.03], [1.82, 6.93, 51.1], [0.62, 5.25, 48.65], [3.03, 3.54, 48.64], [4.21, 5.24, 46.63], [1.82, 6.93, 46.63], [0.63, 5.24, 44.49], [3.02, 3.55, 44.49], [4.21, 5.24, 42.36], [1.82, 6.93, 42.36], [0.63, 5.24, 40.23], [3.02, 3.55, 40.23], [4.21, 5.24, 38.09], [1.82, 6.93, 38.09], [0.61, 5.25, 36.06], [3.04, 3.53, 36.07], [4.21, 5.32, 33.8], [1.77, 6.93, 33.6], [0.4, 5.4, 31.79], [3.17, 3.64, 31.89]], "largest_force_eV_per_A": 0.034}, "notes_on_the_results": {"warnings": ["Gd₂Ti₂O₇'s bare levels, and so the dipole, are those of its partly filled plane, and may be far from a real surface's. So may the line-up, where the crystals hardly bond.", "Spin–orbit coupling may close or invert PbS's gap, so its edges may be out by a few tenths of an eV.", "The comparison with measurements had no search of the whole zone, and took every spin–orbit shift from r²SCAN, so it doesn't test how the edges of PbS are found here."]}, "run_times": ["structure search with the learned potential PET-MAD and D3 (198 atoms): 535 s on 16 vCPUs (AMD EPYC).", "r²SCAN+rVV10 potentials and edges of a bulk crystal in our DFT code (22 atoms): 9 s on 16 vCPUs (AMD EPYC).", "HSE06 band edges of a bulk crystal in our DFT code (22 atoms): 91 s on 60 vCPUs (AMD EPYC).", "r²SCAN+rVV10 potentials and edges of a bulk crystal in our DFT code (2 atoms): 5 s on 16 vCPUs (AMD EPYC).", "HSE06 band edges of a bulk crystal in our DFT code (2 atoms): 8 s on 16 vCPUs (AMD EPYC).", "r²SCAN+rVV10 relaxation of a slab in our DFT code, 4 runs (132 to 198 atoms): 854 to 8,508 s each on 16 vCPUs (Intel Xeon).", "r²SCAN+rVV10 single point of a slab in our DFT code, 2 runs (132 to 198 atoms): 258 to 2,664 s each on 16 vCPUs (AMD EPYC, Intel Xeon).", "r²SCAN+rVV10 relaxation of a slab in our DFT code (66 atoms): 31 s on 16 vCPUs (AMD EPYC).", "r²SCAN+rVV10 single point of a slab in our DFT code (66 atoms): 32 s on 16 vCPUs (AMD EPYC).", "HSE06 band edges of Gd₂Ti₂O₇, at listed points and over the zone, in our DFT code (22 atoms): 23 s on 16 vCPUs (AMD EPYC).", "HSE06 band edges of PbS, at listed points and over the zone, in our DFT code (2 atoms): 9 s on 16 vCPUs (AMD EPYC).", "HSE06 band edges of PbS over the zone, without and with spin–orbit coupling, each started from r²SCAN, in our DFT code (2 atoms): 54 s on 16 vCPUs (Intel Xeon)."]}